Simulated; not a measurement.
{"property": "segregation of a dopant, solute or vacancy to a planar fault", "host": "GaN", "host_structure": "wurtzite", "fault": "inversion domain boundary of the type IDB* on (1 0 -1 0)", "guest": "Zr on a site of Ga, at a charge of +1", "series": ["Guests on sites of Ga at the inversion domain boundary of the type IDB* on (1 0 -1 0) in wurtzite GaN"], "definition": "A segregation energy is that of the cell with the guest at a site, less that with it at the reference, 7.4 Å from the fault's middle. A negative one means that the fault binds the guest. The two elements change places across the boundary, and one side is shifted by c/2, so that as built no like atoms bond. The cell has a uniform background of opposite charge, and no free carriers. The record is for this charge alone, which needn't be the stable one.", "method": "r²SCAN, with plane waves and PAW, in a fixed periodic cell of 288 sites, in which the faults lie 17 Å apart and the guest 9.6 Å from its images. The learned potential PET-MAD, which knows no charge, relaxed 24 starts, with the guest or its neighbours pushed off each site. r²SCAN relaxed every atom, from each ideal site, shaken and without symmetry. The plane waves faded out smoothly about a cutoff of 510 eV, with Gaussian smearing of 0.01 eV, and energies are taken to zero width. The k-mesh was 2×2×1, shifted off Γ. The DFT code's search for lower electronic states ran on each final structure, and included magnetic ones. HSE06 and PBEsol repeated the main sites as single points on r²SCAN's structures, at 480 and 480 eV. The structures were scaled by 1.000 for PBEsol, which brings the pure host to that functional's own volume. There is no spin–orbit coupling, and no vibration or temperature. Neighbours are listed out to 2.37 Å, or to 1.22 times the nearest one's distance if that is more.", "known_errors": "No segregation energy has been checked against a measurement. Wider or longer cells moved ten guests' energies by 0.003 eV (3%) on average, and at most by 0.019. A search with about three times the starts, and harder shakes, changed one of 32 cases drawn at random by over 0.01 eV: an interstitial H, by 0.08. None of those guests had a lone pair.", "segregation_energy_on_the_site_nearest_the_fault's_middle_eV": {"r2SCAN": -0.068, "HSE06": -0.065, "PBEsol": -0.08}, "agreement": "The methods agree on the sign. They span 0.015, or 21% of their mean size.", "lowest_site_near_the_fault": {"height_ang": -1.85, "segregation_energy_eV": {"r2SCAN": -0.072, "HSE06": -0.074, "PBEsol": -0.076}}, "sites": [{"height_ang": -0.98, "segregation_energy_eV": {"r2SCAN": -0.068, "HSE06": -0.065, "PBEsol": -0.08}, "r2SCAN": {"without_the_guest": {"neighbours_ang": "2 N at 1.928, 1 N at 1.948, 1 N at 1.982", "bader_charge_e": 1.67}, "neighbours_ang": "3 N at 2.046, 1 N at 2.096", "move_off_the_site_ang": 0.12, "bader_charge_e": 2.32, "gap_on_a_mesh_that_misses_the_band_edges_eV": 2.96}}, {"height_ang": -1.85, "segregation_energy_eV": {"r2SCAN": -0.072, "HSE06": -0.074, "PBEsol": -0.076}, "r2SCAN": {"without_the_guest": {"neighbours_ang": "2 N at 1.925, 1 N at 1.945, 1 N at 1.955", "bader_charge_e": 1.68}, "neighbours_ang": "2 N at 2.030, 1 N at 2.061, 1 N at 2.066", "move_off_the_site_ang": 0.04, "bader_charge_e": 2.32, "gap_on_a_mesh_that_misses_the_band_edges_eV": 2.99}}, {"height_ang": -3.71, "segregation_energy_eV": {"r2SCAN": 0.02}, "r2SCAN": {"without_the_guest": {"neighbours_ang": "2 N at 1.944, 2 N at 1.952", "bader_charge_e": 1.67}, "neighbours_ang": "2 N at 2.048, 2 N at 2.062", "move_off_the_site_ang": 0.05, "bader_charge_e": 2.32, "gap_on_a_mesh_that_misses_the_band_edges_eV": 3.0}}, {"height_ang": -4.61, "segregation_energy_eV": {"r2SCAN": -0.011}, "r2SCAN": {"without_the_guest": {"neighbours_ang": "3 N at 1.945, 1 N at 1.955", "bader_charge_e": 1.67}, "neighbours_ang": "2 N at 2.048, 1 N at 2.054, 1 N at 2.067", "move_off_the_site_ang": 0.04, "bader_charge_e": 2.31, "gap_on_a_mesh_that_misses_the_band_edges_eV": 3.0}}, {"height_ang": -6.46, "segregation_energy_eV": {"r2SCAN": 0.006}, "r2SCAN": {"without_the_guest": {"neighbours_ang": "3 N at 1.946, 1 N at 1.953", "bader_charge_e": 1.67}, "neighbours_ang": "2 N at 2.050, 1 N at 2.054, 1 N at 2.066", "move_off_the_site_ang": 0.04, "bader_charge_e": 2.31, "gap_on_a_mesh_that_misses_the_band_edges_eV": 3.01}}, {"height_ang": -7.37, "role": "the reference", "stands_at_eV": 0.0, "r2SCAN": {"without_the_guest": {"neighbours_ang": "3 N at 1.945, 1 N at 1.954", "bader_charge_e": 1.67}, "neighbours_ang": "3 N at 2.051, 1 N at 2.066", "move_off_the_site_ang": 0.04, "bader_charge_e": 2.31, "gap_on_a_mesh_that_misses_the_band_edges_eV": 3.02}}], "clean_fault_r2SCAN": {"energy_mJ_per_m2": 323, "expansion_along_the_normal_ang": 0.044, "volume_for_each_site_ang3": 11.41}, "perfect_crystal_r2SCAN": {"space_group": "P6_3mc (186)", "unstrained_cell_to_which_the_indices_refer": {"a_ang": 3.184, "b_ang": 3.184, "c_ang": 5.184, "alpha": 90.0, "beta": 90.0, "gamma": 120.0}, "bulk_modulus_at_fixed_shape_and_sites_GPa": 197, "unstrained_gap_eV": 2.37}, "structures_r2SCAN": {"about": "The atoms are those nearest the guest, in Å from it, with z along the fault's normal.", "cell_ang": [[9.551, 0.0, 0.0], [0.0, 10.369, 0.0], [0.0, 0.0, 33.174]], "at_a_height_of_-0.98_ang": ["Zr 0.000 0.000 0.000", "N -1.703 0.542 -0.993", "N 1.703 0.542 -0.993", "N 0.000 -0.038 2.047", "N 0.000 -2.096 -0.016", "Ga 0.000 -2.053 1.969", "N 0.000 2.983 -0.013", "Ga -1.640 2.505 -0.947", "Ga 1.640 2.505 -0.947", "Ga 3.232 -0.124 -0.032", "Ga -3.232 -0.124 -0.032", "Ga -1.621 -0.145 -2.833", "Ga 1.622 -0.145 -2.833", "Ga -1.609 -2.744 -0.923", "Ga 1.609 -2.744 -0.923", "Ga 1.633 0.590 2.878", "Ga -1.633 0.590 2.878"], "at_the_reference": ["Zr 0.000 0.000 0.000", "N 1.684 0.628 0.985", "N -1.684 0.628 0.985", "N 0.000 0.627 -1.954", "N 0.000 -2.066 0.001", "N 0.000 3.133 0.000", "Ga 1.628 2.597 0.950", "Ga -1.628 2.597 0.950", "Ga 0.000 2.597 -1.890", "Ga 3.229 -0.052 0.000", "Ga -3.229 -0.052 0.000", "Ga 1.624 -0.050 -2.823", "Ga -1.624 -0.050 -2.823", "Ga 1.620 -0.048 2.833", "Ga -1.620 -0.048 2.833", "Ga 1.619 -2.678 0.943", "Ga -1.619 -2.678 0.943", "Ga 0.000 -2.675 -1.878"]}, "run_times": ["r²SCAN relaxation of the perfect crystal, in the DFT code (4 atoms): 12 s on 8 vCPUs (AMD EPYC).", "a search of a boundary's structures on the learned potential PET-MAD (48 atoms): 48 s on 16 vCPUs (AMD EPYC).", "r²SCAN relaxation of a fault, with single points of it and of the perfect crystal, in the DFT code (48 atoms): 442 s on 16 vCPUs (AMD EPYC).", "a search of a guest's sites and forms on the learned potential PET-MAD (288 atoms): 185 s on 16 vCPUs (AMD EPYC).", "r²SCAN runs of the wide cell without a guest, in the DFT code, 2 runs (288 atoms): 27 to 311 s each on 16 vCPUs (AMD EPYC).", "r²SCAN relaxation and single point of a guest at one site, in the DFT code, 6 runs (288 atoms): 615 to 3,984 s each on 16 vCPUs (AMD EPYC, Intel Xeon).", "HSE06 single points on r²SCAN's structures, in the DFT code (288 atoms): 6,071 s on 32 vCPUs (AMD EPYC 9755).", "PBEsol search for the perfect crystal's volume, in the DFT code (4 atoms): 4 s on 8 vCPUs (AMD EPYC).", "PBEsol single points on r²SCAN's structures, in the DFT code, 3 runs (288 atoms): 349 to 561 s each on 16 vCPUs (AMD EPYC 9755)."]}